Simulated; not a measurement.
{"formula": "Y4Pd15In", "space_group": "P4/mmm", "property": "Bader charges", "method": {"name": "r²SCAN, with Bader's analysis of the density", "program": "our DFT code", "known_error": "In our tests on over 100 crystals, our DFT code's and VASP's mean charges of an element differed by 0.01 e in the median, and by about 0.3 e at most, in perchlorates, where our DFT code's match a calculation with all the electrons."}, "notes": ["Sites are numbered by element in the order of the structure's list, and are given only where an element's atoms differ by 0.05 e or more.", "A Bader charge is not an oxidation state: in a salt it's usually smaller, and in an alloy it also counts how the atoms share the space.", "Our own script averages the atoms' charges, and gives any maximum of the density on a bond between two like atoms of a non-metal or metalloid to those atoms.", "Electrons between the atoms, as in an electride, count as an atom's unless the density has a maximum there."], "structure": {"cell": {"a": 4.085, "c": 20.303}, "sites": [["Y", "2g", 0, 0, 0.1962], ["Y", "2g", 0, 0, 0.3991], ["Pd", "1c", 0.5, 0.5, 0], ["Pd", "2e", 0, 0.5, 0.5], ["Pd", "2h", 0.5, 0.5, 0.197], ["Pd", "2h", 0.5, 0.5, 0.3986], ["Pd", "4i", 0, 0.5, 0.0953], ["Pd", "4i", 0, 0.5, 0.298], ["In", "1a", 0, 0, 0]], "relaxed_in": "r²SCAN", "starting_structure": "a guess, made by putting other elements into another crystal's structure, and relaxing or resizing it with learned potentials"}, "values": {"mean_charges_e": {"Y": 1.74, "Pd": -0.52, "In": 0.83}, "charges_of_unlike_sites_e": {"Pd1": -0.27, "Pd2": -0.58, "Pd3": -0.57, "Pd4": -0.58, "Pd5": -0.44, "Pd6": -0.57}, "mean_basin_volumes_Å3": {"Y": 13.2, "Pd": 18.1, "In": 14.8}}, "ground_state": {"method": "r²SCAN", "program": "our DFT code", "energy_above_hull_meV_per_atom": 7, "magnetic_order": "none"}, "run_times": {"this_property": ["Our DFT code, r²SCAN single point with Bader charges (20 atoms, 676 k-points): 70 s on 16 vCPUs (Intel Xeon)."]}}